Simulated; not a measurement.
{"formula": "Ba2CaIr4Ge4", "space_group": "Cmcm", "property": "plasma frequency and Fermi velocity", "method": {"name": "r²SCAN", "program": "The DFT code and BoltzTraP2 26.3.1", "known_error": "In our tests on 28 metals, its plasma frequencies missed the measured ones by 13% in the median and were mostly too high, most of all in the magnets Fe and FeSn, at 1.7 and 2.6 times the measured."}, "notes": ["BoltzTraP2 interpolated the bands from 545 irreducible k-points. The sums over the Fermi surface are at 300 K, without spin–orbit coupling. The plasma frequency is Drude's, unscreened. All electrons are taken to have one mean free path λ, which isn't calculated. Correlations that make electrons heavier are left out."], "structure": {"cell": {"a": 10.881, "b": 7.509, "c": 11.669}, "sites": [["Ba", "8e", 0.212, 0, 0], ["Ca", "4c", 0, 0.0073, 0.25], ["Ir", "8f", 0, 0.3462, 0.6273], ["Ir", "8g", 0.1313, 0.3744, 0.25], ["Ge", "8f", 0, 0.327, 0.0782], ["Ge", "8g", 0.187, 0.6965, 0.25]], "relaxed_in": "r²SCAN", "starting_structure": "a guess, made by putting other elements into another crystal's structure, and relaxing or resizing it with learned potentials"}, "values": {"plasma_frequency_eV": 2.33, "rms_fermi_velocity_1e5_m_per_s": 3.12, "resistivity_times_mean_free_path_1e-16_ohm_m2": 30.8, "lowest_plasma_frequency_eV": 1.14, "highest_plasma_frequency_eV": 3.14, "resistivity_times_mean_free_path_along_best_axis_1e-16_ohm_m2": 19.6, "resistivity_times_mean_free_path_along_worst_axis_1e-16_ohm_m2": 93.6}, "ground_state": {"method": "r²SCAN", "program": "dft", "energy_above_hull_meV_per_atom": 0, "magnetic_order": "none"}, "notes_on_the_results": {"notes": ["The plasma frequency is 3.14 eV along c, 2.25 along a and 1.14 along b, with a root mean square of 2.33. On their own k-mesh, these sums have 0.46 states per eV and atom at the Fermi level.", "The resistivity times λ is 19.6 × 10⁻¹⁶ Ω m² along c, 27.8 along a and 93.6 along b, with a harmonic mean of 30.8."]}, "run_times": {"this_property": ["r²SCAN single point with band energies, 7 runs (22 atoms, 108 k-points): from 16 s (bands at 38 k-points) to 3.7 min (bands at 545 k-points) on 16 vCPUs, summing to 9.6 min.", "BoltzTraP2, band interpolation and Boltzmann transport, 4 runs (22 atoms, 6 bands): from 4 s (38 irreducible k-points) to 6 s (545 irreducible k-points) on 4 vCPUs (AMD EPYC), summing to 18 s.", "Together these used 2.6 vCPU-hours."]}}